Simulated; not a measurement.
{"film": "amorphous In–Ga oxide (In:Ga = 3:1)", "defect": "one Cl in place of an O", "series": "Cl atoms in place of O in amorphous In–Ga oxide (In:Ga = 3:1), from site to site", "method": "Plane-wave PAW DFT in our DFT code, at the one k-point (¼, ¼, ¼) and at the film's own fixed lattice. r²SCAN found the structures, with the middle of a smooth cutoff at 330 eV in the searches and then at 540 eV. HSE06, DD-PBE0 and HISS are single points at those structures, at 510 eV. DD-PBE0 has 1/ε∞ = 0.255 of exact exchange, by the film's calculated ε∞, and HISS is a double range-separated hybrid. An even number of electrons was relaxed without spin, and then tested for a lower magnetic state in r²SCAN, but not in the hybrids. \"HSE06, relaxed\" is no single point, but has each structure converged again in HSE06. At each charge DFT relaxed starting structures about the site. Where a first round of those gave a form of the wanted sort, with an even number of electrons, a learned potential proposed more. The lowest form of that sort was taken, which needn't be the lowest in the cell. Where hops were searched, it then settled, step by step, into any lower minimum that it reaches with its charge kept, either over less than 0.2 eV or, if that minimum is no hop away, by a way no higher than its lowest hop. The film wasn't annealed about it. At +1 it's the ion Cl⁻ at the chosen O's site, or within 2.5 Å of it. At −1, r²SCAN searched for a form that traps two further electrons on metals, of which one lies within 4.2 Å of that site or of the ion. Where there is none, or the level (+1/−1) lies over the conduction edge, it's a shallow donor as far as this search shows, and any such trap is at most metastable. Its starts had the ion at or beside its site, so that form and level are for an ion that has had no time to diffuse away. Parting into a neutral vacancy and a distant ion is often lower, and is estimated apart, where both were calculated. That adds the vacancy's formation energy to that of the added ion that is its cell's lowest in r²SCAN, with no interaction or barrier. Charge 0 wasn't searched, since all three traps of one electron that we tested gave it to the band in a larger cell. A hop moves the defect by over 1.5 Å, or changes which anions are bonded to each other. It keeps its charge all the way, and in r²SCAN has a barrier back of at least 0.15 eV. Ways on which the charge leaves for a band weren't aimed at, and don't count. A move of under 2.5 Å counts only if the ion both loses a metal and gains one. Changing places with an O was hardly searched. A hop may only cross the void that it's in, and leaving that can take several times as much, so the lowest doesn't show how mobile it is. Its hops were aimed at places between the film's atoms. Most leave its own site vacant, though an O may move in. Those by way of a second vacancy, which may be far lower, weren't searched. A hop's barrier is r²SCAN's highest saddle over the start, with no zero-point energy or correction for images. Where it has several, those within 0.1 eV of that one were tested too, and some lower ones, as where its prefactor is large. Its rate adds the waiting time over any of them that lengthens the wait by a quarter or more in some method. An untested one may still be the slowest. A rate is along that one way, and counts no time in any minimum but the start. A hop's end may fall further. A single hop may be undone, so these aren't the activation energies of diffusion. Climbing-image nudged elastic bands (NEBs) ran towards the likeliest neighbouring minima. A saddle was sought at each hump, and any that converged was relaxed down both sides, until saddles, or NEBs with no hump, joined the two ends, or a few rounds had run. The lowest hops found are given, with each sort of end in turn. Rates are from harmonic transition-state theory with quantum modes and no thermal expansion, times Skodje and Truhlar's tunnelling factor for a parabolic barrier. A prefactor is one saddle's rate divided by exp(−barrier/kT), so it includes the zero-point energy, which the barrier leaves out. Every method's rate has r²SCAN's prefactor, in which any other mode within 15 cm⁻¹ of zero counts as 15. The modes are the whole cell's, at the lower cutoff. Structures and charges are r²SCAN's. A way that was still unjoined after a few rounds of NEBs was dropped, unless those put it under every joined hop, in which case more were run. In, Ga and Zn count as bonded to O, F or N within 2.65, 2.35 and 2.5 Å, and to Cl within 0.35 more. Two anions are bonded within 2.1 Å, or 2.3 with Cl. A metal's count of O leaves out an added O₂. Its bond to O is broken or made if it passes that length by 0.15 Å on both sides.", "film's_making": "The film is modelled by 8 cubic, periodic and stoichiometric cells of 180 atoms, with no surface and no hydrogen of their own. A learned potential cooled each from a melt, at 10 K/ps from 1,900 to 700 K, at no pressure. r²SCAN relaxed the cells to zero pressure, though a cube keeps a shear stress of about 1 GPa, and aged them: it put a vacancy (neutral, and +2) or a proton at each O, or a hydride beside each metal atom, relaxed, undid that and relaxed again, and kept any form that was over 0.04 eV lower with no O–O or metal–metal bond. A wider search can still find lower ones. A sputtered or ALD film isn't made so, and its structure may differ.", "known_errors": "At 14 sites of seven such defects in two compositions, r²SCAN's search was repeated with about twice the starts and paths. Two, of F and Cl in an O's place, found lower starts and hadn't ended. Of the others' 14 lowest barriers, eight stayed within 0.05 eV, and six fell, by 3 to 23%, so a lower hop is often missed. Converged again in cells four times as large, in r²SCAN at the lower cutoff, 13 barriers moved by 0.06 eV (root mean square; 4% of their mean), and one of them by about 20%. Another, which moves 26 atoms, didn't converge there. At the same structures, 94 r²SCAN barriers, none of them O₂'s, differed in VASP by 0.05 eV (root mean square; 4% of their mean), and the oxide ion's by 9%. Against the RPA at the same structures, 131 barriers of F, Cl, N₂ and the oxide ion differed by 8% in r²SCAN, 4% in HSE06, 5% in DD-PBE0 and 14% in HISS (root mean squares, over their mean of 1.3 eV). These defects' prefactors weren't tested, and nor was the harmonic approximation.", "lab_check": "We know of no measured barrier or rate that is surely this defect's, so these values are unchecked.", "cell": {"atoms": "In54 Ga18 O108", "side_Å": 13.26, "film's_density_g/cm³": 6.51}, "site": "cell 7, site 149 (In2Ga2), an O that was chosen at random, apart from its cell's others", "charges": [{"charge": "+1", "start": {"it_is": "a chloride ion", "its_anions": [{"atom": "Cl", "its_metals_(and_how_many_O_each_has)": "Ga at 2.29 Å (3 O), In at 2.67 Å (5 O), In at 2.75 Å (4 O)", "Bader_charge_e": -0.62}]}, "search": "18 relaxations at neighbouring places, 10 NEBs and 12 saddles, some of which may be the same", "hops": [{"hop": "Cl moves to another place", "its_move_Å": 3.18, "its_metals": {"kept": "none", "lost": "In2Ga", "gained": "InGa"}, "from_its_site_at_the_start_and_the_end_Å": [0.6, 3.3], "an_O_ends_within_1_Å_of_where_it_was": false, "saddles_on_the_way": 2, "film's_change": {"furthest_move": "Cl by 3.18 Å", "move_over_0.5_Å": "1 Cl, 3 O and 1 In", "bonds_broken": "2 In–O", "bonds_made": "3 In–O and 2 Ga–O"}, "saddle": {"its_unstable_mode_moves_most": "O", "its_anions": [{"atom": "Cl", "its_metals_(and_how_many_O_each_has)": "Ga at 2.38 Å (4 O), In at 2.44 Å (4 O)", "Bader_charge_e": -0.67}], "moving_O's_metals": "In at 2.05 Å (4 O), In at 2.09 Å (6 O)", "atoms_within_3.5_Å_of_the_moving_O_xyz": "O 0.00 0.00 0.00; In -1.46 -0.65 -1.29; In 1.71 -0.12 -1.19; O 2.29 1.58 0.03; In 0.77 -2.30 1.42; O 0.09 -0.66 -2.74; O 2.19 -1.87 -0.03; In 1.26 1.75 1.98; In 0.37 2.81 -0.87; O 1.00 -0.62 2.83; O -0.40 2.88 1.01; Cl -2.86 1.24 -0.69; O -2.88 -1.56 0.04; O 1.13 1.92 -2.54; O -1.14 -2.38 2.20", "imaginary_wavenumber_cm⁻¹": 118}, "end": {"it_is": "a chloride ion", "its_anions": [{"atom": "Cl", "its_metals_(and_how_many_O_each_has)": "Ga at 2.37 Å (4 O), In at 2.43 Å (4 O)", "Bader_charge_e": -0.66}]}, "end_over_the_start_eV": {"r²SCAN": 1.71, "HSE06": 1.77, "DD-PBE0": 1.79, "HISS": 1.99}, "barrier_eV": {"r²SCAN": 1.98, "HSE06": 2.08, "DD-PBE0": 2.09, "HISS": 2.36, "HSE06, relaxed": 2.11}, "barrier's_range_across_methods": {"eV": 0.38, "percent_of_their_mean": 18}, "zero-point_change_eV": -0.05, "rates": {"100 °C": {"prefactor_THz": 56.0, "log10_of_the_rate_per_second": {"r²SCAN": -13.0, "HSE06": -14.4, "DD-PBE0": -14.5, "HISS": -18.1, "HSE06, relaxed": -14.7}, "range_in_decades": 5.2}, "250 °C": {"prefactor_THz": 44.0, "log10_of_the_rate_per_second": {"r²SCAN": -5.4, "HSE06": -6.4, "DD-PBE0": -6.5, "HISS": -9.1, "HSE06, relaxed": -6.6}, "range_in_decades": 3.7}, "400 °C": {"prefactor_THz": 39.0, "log10_of_the_rate_per_second": {"r²SCAN": -1.2, "HSE06": -2.0, "DD-PBE0": -2.1, "HISS": -4.1, "HSE06, relaxed": -2.2}, "range_in_decades": 2.9}}, "notes": ["At the end, relaxing in HSE06 led to another structure, with a move of 0.6 Å, so that has no value."]}], "barriers_of_the_other_hops_that_were_found,_in_r²SCAN_at_the_lower_cutoff_eV": [2.33]}], "note_on_the_runs": "A run of rough relaxations has up to four, with the time of all and the steps of the longest.", "run_times": ["rough r²SCAN relaxations of a search, in our DFT code, 5 runs (180 atoms): 730 to 1,331 s each on 4 vCPUs (AMD EPYC, Intel Xeon).", "rough r²SCAN bands, with their saddles and descents, in our DFT code, 10 runs (180 atoms): 658 to 9,012 s each on 4 vCPUs (AMD EPYC, Intel Xeon).", "r²SCAN saddle search and single point, in our DFT code (180 atoms): 236 s on 8 vCPUs (AMD EPYC).", "single points in HSE06, DD-PBE0, HISS, with the search for lower states, in our DFT code, 2 runs (180 atoms): 41 to 45 s each on one H100.", "HSE06 saddle search and single point, in our DFT code (180 atoms): 32 s on one H100.", "r²SCAN relaxation and single point, in our DFT code (180 atoms): 403 s on 8 vCPUs (Intel Xeon).", "HSE06 relaxation and single point, in our DFT code (180 atoms): 29 s on one H100.", "the whole cell's rough r²SCAN force constants, by finite differences, in our DFT code, 2 runs (180 atoms): 236 to 257 s each on one H100."]}